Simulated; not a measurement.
{"formula": "MnPd5Au2", "space_group": "Pbam", "property": "magnetocrystalline anisotropy and orbital moments", "method": {"name": "r²SCAN with spin–orbit coupling, in the projected form, by second variation, summed by tetrahedra, without the spins' canting", "program": "dft", "known_error": "On 20 ferromagnetic metals in our tests, given their measured structures and orders, it had the measured easy direction for 16 and the anisotropy constant within a factor of two for 10, but another order can reverse its sign. r²SCAN has no unique form for spins that can tilt. On 60 random magnets with small cells, in the DFT code but with smearing, older PAW data and coarser k-meshes, the spin–orbit part in its multicollinear form, which we trust less, differed from the projected form's by a median of 21%, and had the other sign for 6."}, "notes": ["With so heavy an element, second variation can be a third off a self-consistent result.", "The anisotropy is for 0 K, and includes the dipolar energy. We haven't tested the orbital moments against measurements.", "An element's sites are numbered as they come in the structure.", "The remaining notes are on the crystal's structure and ground state.", "r²SCAN can give a metal moments that are too large, or that the real one lacks, and can choose the wrong order."], "structure": {"cell": {"a": 5.584, "b": 11.154, "c": 3.987}, "sites": [["Mn", "2a", 0, 0, 0], ["Pd", "2c", 0, 0.5, 0], ["Pd", "4g", 0.006, 0.2471, 0], ["Pd", "4h", 0.2421, 0.8778, 0.5], ["Au", "4h", 0.2443, 0.6257, 0.5]], "relaxed_in": "r²SCAN", "starting_structure": "a guess, made by putting other elements into another crystal's structure, and relaxing or resizing it with learned potentials"}, "values": {"anisotropy_constant_MJ_per_m3": 0.65, "anisotropy_energy_meV_per_magnetic_atom": 0.5, "easy_axis": "c", "hard_axis": "a", "direction_is_clear_of_the_k_point_error": true, "orbital_moments_μB": {"spins along c": {"Mn": 0.018, "Pd1": 0.014, "Pd2": 0.0, "Pd3": 0.007, "Au": 0.008}, "spins along b": {"Mn": 0.014, "Pd1": 0.007, "Pd2": 0.011, "Pd3": 0.006, "Au": 0.008}}}, "ground_state": {"method": "r²SCAN", "program": "dft", "energy_above_hull_meV_per_atom": 0, "magnetic_order": "antiferromagnetic"}, "notes_on_the_results": {"notes": ["In the calculated order, spins are parallel out to 5.58 Å, and opposed in all of the Mn–Mn pairs at 6.24 Å and in none at 6.86 Å. The real crystal's pattern can be another.", "Spin–orbit coupling is added to the collinear state by second variation. In r²SCAN the spin moments within atomic spheres are Mn ±4.26, Pd1 ±0.13, Pd2 ±0.06, Pd3 ±0.10 μB.", "The easiest direction is c. Spins along b cost 0.50 meV per magnetic atom more, and along a, the hardest, 0.61. The barrier between the first two is K = 0.65 MJ/m³, to within about 0.09 from the k-points and how they are summed.", "In meV per magnetic atom, the energy along b less that along c is made of +0.264 from spin–orbit coupling in second variation with smearing, +0.145 from removing the smearing and +0.092 from the dipolar fields between the atoms (without a sample's shape). Half the change in each element's spin–orbit energy is Mn −0.015, Pd +0.276, Au +0.033. That splits what two elements cause together equally between them, and would add up to the first part if second order were exact. The shares leave out what removing the smearing adds, so they are at best a rough guide to which element causes the anisotropy.", "Orbital moments are means over a site's atoms, projected on orthogonalised (Löwdin) atomic orbitals, in second variation, and positive where parallel to the atom's spin.", "The dipolar part is summed over the spin density of the run without spin–orbit coupling. It leaves out each atom's field on itself, taking an atom to be all the points that lie nearest to it.", "In its projected form, r²SCAN sees the spin density only along the direction that is being tested, so a tilt of the spins away from that direction has no exchange field. Symmetry lets the spins cant when they lie along some of these directions. The projected form leaves out the energy of that canting, which can exceed the whole anisotropy, and reverse its sign.", "The finest k-mesh has 5,832 points. The directions' energies are summed on it by tetrahedra, which have no smearing but converge more slowly with the k-mesh. The density, the spin and orbital moments and the elements' shares have a Gaussian smearing of 0.1 eV. The PAW data and the cutoff, of 528 eV, are the defaults of the DFT code."]}, "run_times": {"this_property": ["r²SCAN single point (16 atoms, 216 k-points, spin-polarised): 36 s on 16 vCPUs (Intel Xeon).", "NumPy and SciPy, dipolar sum over the spin density: 5 s on 16 vCPUs (Intel Xeon).", "r²SCAN single point with force-theorem magnetic anisotropy, continued from the converged state, 2 runs (16 atoms, 216 k-points, spin-polarised): 6.6 min (1,728-point k-mesh for the non-self-consistent bands) and 16 min (5,832-point k-mesh for the non-self-consistent bands) on 16 vCPUs (Intel Xeon).", "Together these used 6.3 vCPU-hours."]}}